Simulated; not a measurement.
{"formula": "Hf5S8", "space_group": "R-3m", "property": "plasma frequency and Fermi velocity", "method": {"name": "r²SCAN", "program": "The DFT code and BoltzTraP2 26.3.1", "known_error": "In our tests on 28 metals, its plasma frequencies missed the measured ones by 13% in the median and were mostly too high, most of all in the magnets Fe and FeSn, at 1.7 and 2.6 times the measured."}, "notes": ["BoltzTraP2 interpolated the bands from 1652 irreducible k-points. The sums over the Fermi surface are at 300 K, without spin–orbit coupling. The plasma frequency is Drude's, unscreened. All electrons are taken to have one mean free path λ, which isn't calculated. Correlations that make electrons heavier are left out."], "caution": "The crystal's structure or ground state is in some doubt; see the notes after the results.", "values": {"plasma_frequency_eV": 4.03, "rms_fermi_velocity_1e5_m_per_s": 6.83, "resistivity_times_mean_free_path_1e-16_ohm_m2": 21.8, "lowest_plasma_frequency_eV": 3.79, "highest_plasma_frequency_eV": 4.14, "resistivity_times_mean_free_path_along_best_axis_1e-16_ohm_m2": 20.7, "resistivity_times_mean_free_path_along_worst_axis_1e-16_ohm_m2": 24.4}, "structure": {"cell": {"a": 7.187, "c": 17.764}, "sites": [["Hf", "3a", 0, 0, 0], ["Hf", "3b", 0, 0, 0.5], ["Hf", "9d", 0.5, 0, 0.5], ["S", "6c", 0, 0, 0.2479], ["S", "18h", 0.1647, 0.8353, 0.5855]], "relaxed_in": "r²SCAN", "starting_structure": "a guess, made by putting other elements into another crystal's structure, and relaxing or resizing it with learned potentials"}, "ground_state": {"method": "r²SCAN", "program": "dft", "energy_above_hull_meV_per_atom": 0, "magnetic_order": "none"}, "notes_on_the_results": {"notes": ["The plasma frequency is 4.14 eV in the ab plane and 3.79 along c, with a root mean square of 4.03.", "The resistivity times λ is 20.7 × 10⁻¹⁶ Ω m² in the ab plane and 24.4 along c, with a harmonic mean of 21.8.", "The remaining notes are on the crystal's structure and ground state.", "Learned potentials relaxed some other structures of this formula and put them higher, and DFT didn't calculate them, so one may still be lower."]}, "run_times": {"this_property": ["r²SCAN single point with band energies, 9 runs (13 atoms, 6×6×6 k-mesh): from 9 s (bands at 44 k-points) to 67 s (bands at 1,652 k-points) on 16 vCPUs, summing to 3.9 min.", "BoltzTraP2, band interpolation and Boltzmann transport, 5 runs (13 atoms, 5 bands): from 3 s (44 irreducible k-points) to 19 s (1,652 irreducible k-points) on 4 vCPUs (AMD EPYC), summing to 35 s.", "Together these used 65 vCPU-minutes."]}}